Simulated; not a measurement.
{"what": "One He atom of 25 eV hits Si(100)-(2×1), with one H on each dimer atom, along the normal, as an ion from a plasma would", "aimed_at": "a point 0.1 Å from the highest Si atom", "series": "Other records change one of the energy, the projectile, the angle, the aim and the surface.", "method": "Born–Oppenheimer dynamics on r²SCAN forces from plane-wave PAW DFT in VASP, at a cutoff of 400 eV, with the PAW files Si_GW, H_GW and He_GW, the Γ point, Gaussian smearing of 0.08 eV and no dipole correction. Our script moved the atoms by velocity Verlet, with a varying time step. The slab was relaxed in r²SCAN, to forces of 0.04 eV/Å, and starts at rest, with no thermal or zero-point motion. The He arrives as a neutral atom with 25 eV far from the surface, and stands for an ion that has been neutralised on its way in. The atoms at the slab's back are on weak springs, with friction and a mass of at least 16 daltons, so that they take up the shock as a deep solid would. Atoms over 6.1 Å to the side of the first contact have a weaker friction, which takes up what would have spread sideways, unless the projectile has touched them or they're off their sites. Spin-polarised states are tried as atoms come loose. They're also tried every 70 steps while a bond is broken. From 136 fs on, up to 32 more trials come every four steps while a recoil of B, C, N, O, S, Se, Mo or W that has been torn from its bonds has no moment, or has come back with a high spin (when a lower one is tried), and up to 20 of them every ten steps while a bond is broken and there's no spin. A torn recoil counts as loose. If a trial's state is lower, and the atom or group that gains the moment is loose, that gets the difference back as motion, having been pulled back by too high a state. Otherwise the difference is lost. Whatever comes clear of the slab is taken out of the cell, and its energy is corrected for the rest of its way by calculating it and the slab apart. The run ends 60 fs after the last atom had 1 eV or was on its way out, or at a limit of time or steps. It goes on for up to 510 fs after the hardest collision while a halogen, or a projectile heavier than He, is driven in and most of the energy is potential, since it may then rebound. This one first stopped at 136 fs, and was continued in case a displaced atom had been slow only at its turning point. If a bond has changed, an atom other than H is over 2 Å from its place, or the slab has gained or lost an atom, it's then relaxed with its back held, which is a sudden quench. Any fall to another spin state that VASP made by itself, between trials, counts in the total's error.", "surface": "The slab was cut from the bulk crystal, with 7 atomic layers and an H-capped back. The lowest 2 layers and their H are held. This is the flat monohydride, whereas a wafer that was last cleaned in HF is rougher and richer in H. For this impact it was repeated sideways, to 2 times the area and thickened by 2.7 Å of its crystal. The cell is Si₁₄₄H₄₈, over 236 Å², and 13.1 Å thick. Here only 64 atoms count as its back, and the rest are free.", "known_errors": "This is one trajectory, and no yield or mean. The first collision changes smoothly with the aim and the energy, but what leaves and what damage stays can change wholly with a shift of a few tenths of an Å, as a real surface's vibrations would bring. The surface is undamaged, where one under a plasma is soon disordered. The electrons stay in their ground state, so an ion's neutralisation energy and any heating of the electrons are left out. Along the part of its path that lies no more than 1 Å outside the slab, Lindhard and Scharff's formula puts the projectile's loss to them at 0.7 eV (3% of its energy), which is only a rough guide for so slow an atom. The usual cells' sizes and frictions were tested with the learned potential NEP89 and a ZBL repulsion, on 780 impacts of Ar at 25 to 75 eV on 13 surfaces, against cells of about 800 to 1,500 atoms, which for the amorphous ones were wider but no deeper. The projectile's fate was the same in 97%, and the energy that it kept differed by a mean 0.4% of the impact's. Where either cell lost an atom off its top, both lost as many in about 70%. The counts of broken bonds differed by 28% of their mean. This sort of impact hasn't been checked against measurements.", "doubts": ["Some of these results are doubtful; see the notes after them."], "depths": "Depths count down from the host's top, which is the highest atom of its own elements in the slab at rest, outside any loose molecule, and are negative above that. Bonds are judged by distance.", "first_atoms_near_the_line_of_flight_in_r²SCAN": [{"atom": "H", "depth_Å": -1.39, "off_the_line_by_Å": 0.58, "bonded_to": "1 Si", "its_shortest_bond_Å": 1.49, "Bader_charge_e": -0.62}, {"atom": "Si", "depth_Å": 0.01, "off_the_line_by_Å": 0.1, "bonded_to": "3 Si and 1 H", "its_shortest_bond_Å": 1.49, "Bader_charge_e": 0.57}, {"atom": "Si", "depth_Å": 1.22, "off_the_line_by_Å": 1.94, "bonded_to": "4 Si", "its_shortest_bond_Å": 2.35}, {"atom": "Si", "depth_Å": 4.03, "off_the_line_by_Å": 1.17, "bonded_to": "4 Si", "its_shortest_bond_Å": 2.33}], "the_hardest_collision": {"about": "The step with the greatest force on the projectile, before anything had left. Its potential energy counts from the slab at rest and the projectile far away, and is a single point in each method on r²SCAN's structures. ", "fs": 11.7, "depth_Å": -0.82, "nearest_atom": "Si", "distance_Å": 0.98, "the_projectile's_kinetic_energy_eV": 4.81, "potential_energy_eV": {"r²SCAN": 12.51, "r²SCAN+rVV10": 12.47, "PBEsol": 12.29, "RPBE": 12.86}, "the_methods'_spread": "0.57 eV, which is 2% of the impact's energy"}, "afterwards": {"about": "The slab was relaxed in r²SCAN to forces of 0.04 eV/Å, which can leave a few tenths of an eV of strain. The lasting energy is that of this slab, and of each atom or group that was taken out, relaxed and at rest, over the untouched slab's and the free projectile's. The other methods' are single points on r²SCAN's structures. One k-point couples the damage to its periodic images, so each method's value includes +0.02 eV, by which a shifted 2×2 mesh changes r²SCAN's on the same structures.", "lasting_energy_eV (negative is downhill)": {"r²SCAN": 3.49, "r²SCAN+rVV10": 3.5, "PBEsol": 3.49, "RPBE": 3.42}, "methods_on_its_sign": "they agree", "starting_places_with_no_like_atom_within_1_Å": "1 H", "net_moment_before_and_after_μB": [0.0, 1.0], "the_furthest_moves_of_over_1_Å": ["H from 1.98 -2.11 1.40 to -0.44 0.30 1.38"]}, "starting_structure": {"about": "36 atoms at and beneath the first contact, relaxed in r²SCAN. All places are in Cartesian Å, with x and y from the aim, and z from the host's top. The line of flight crosses x = y = 0 at z = -0.01.", "cell": [[10.872, 10.872, 0.0], [-10.872, 10.872, 0.0], [0.0, 0.0, 27.1]], "r²SCAN_gap_on_these_k-points_eV": 1.33, "atoms": ["H -0.47 0.34 1.39", "H 1.98 -2.11 1.40", "H 2.25 3.06 1.39", "H -3.19 -2.38 1.39", "H 4.70 0.61 1.40", "H -3.45 3.32 1.40", "H -0.73 -4.83 1.40", "Si 1.61 -1.74 0.00", "Si 4.33 0.98 0.00", "Si -1.11 -4.45 0.00", "Si -3.83 3.70 0.00", "Si -0.09 -0.03 -0.01", "Si 2.62 2.68 -0.01", "Si -2.81 -2.75 -0.01", "Si 3.40 -0.81 -1.21", "Si 0.68 -3.53 -1.21", "Si -2.04 4.63 -1.21", "Si -4.75 1.91 -1.21", "Si 0.84 1.75 -1.22", "Si -1.88 -0.96 -1.22", "Si 3.55 4.47 -1.22", "Si -4.60 -3.68 -1.22", "Si -0.60 3.19 -2.45", "Si -3.32 0.47 -2.45", "Si 4.83 -2.24 -2.45", "Si 2.11 -4.96 -2.45", "Si 2.12 0.47 -2.71", "Si -0.60 -2.25 -2.71", "Si -1.96 1.83 -3.84", "Si 0.76 4.55 -3.84", "Si -4.68 -0.89 -3.84", "Si 0.76 -0.89 -4.03", "Si 3.48 1.83 -4.03", "Si -1.95 -3.61 -4.03", "Si -0.63 0.50 -5.29", "Si 2.15 -2.28 -5.30"]}, "notes_on_the_results": {"doubts": ["The run reached its limit of steps at 464 fs, so more might yet have happened."]}, "run_times": ["r²SCAN relaxation in VASP (192 atoms): 1,666 s on 32 vCPUs (AMD EPYC).", "single points of a free atom or molecule in VASP, in several spin states (r²SCAN), 2 runs (1 atoms): 30 to 33 s each on 16 vCPUs (AMD EPYC).", "a leg of a r²SCAN trajectory in VASP, 9 runs (193 atoms): 2,571 to 7,483 s each on 32 vCPUs (AMD EPYC, Intel Xeon).", "r²SCAN relaxation in VASP, after an impact, 2 runs (191 atoms): 1,691 to 2,413 s each on 32 vCPUs (Intel Xeon).", "single points in VASP (r²SCAN, r²SCAN+rVV10, PBEsol, RPBE), 3 runs (191 to 193 atoms): 317 to 880 s each on 32 vCPUs (AMD EPYC, Intel Xeon).", "single points of a free atom or molecule in VASP, in several spin states (r²SCAN, r²SCAN+rVV10, PBEsol, RPBE), 2 runs (1 atoms): 65 to 79 s each on 16 vCPUs (AMD EPYC).", "single point in VASP (r²SCAN), 2 runs (191 to 192 atoms): 576 to 1,360 s each on 32 vCPUs (Intel Xeon).", "r²SCAN single point in VASP, with Bader's charges by critic2 (192 atoms): 299 s on 32 vCPUs (Intel Xeon)."]}